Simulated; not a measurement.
{"formula": "CuNiAsS2", "space_group": "Cmc2_1", "property": "Bader charges", "method": {"name": "r²SCAN, with Bader's analysis of the density", "program": "our DFT code", "known_error": "In our tests on over 100 crystals, our DFT code's and VASP's mean charges of an element differed by 0.01 e in the median, and by about 0.3 e at most, in perchlorates, where our DFT code's match a calculation with all the electrons."}, "notes": ["Sites are numbered by element in the order of the structure's list, and are given only where an element's atoms differ by 0.05 e or more.", "A Bader charge is not an oxidation state: in a salt it's usually smaller, and in an alloy it also counts how the atoms share the space.", "Our own script averages the atoms' charges, and gives any maximum of the density on a bond between two like atoms of a non-metal or metalloid to those atoms.", "Electrons between the atoms, as in an electride, count as an atom's unless the density has a maximum there."], "structure": {"cell": {"a": 3.584, "b": 15.611, "c": 5.718}, "sites": [["Cu", "4a", 0, 0.048, 0], ["Ni", "4a", 0, 0.3249, 0.0105], ["As", "4a", 0, 0.2652, 0.3943], ["S", "4a", 0, 0.0872, 0.6219], ["S", "4a", 0, 0.3793, 0.6434]], "relaxed_in": "r²SCAN", "starting_structure": "a guess, made by putting other elements into another crystal's structure, and relaxing or resizing it with learned potentials"}, "values": {"mean_charges_e": {"Cu": 0.59, "Ni": 0.42, "As": 0.29, "S": -0.65}, "charges_of_unlike_sites_e": {"S1": -0.68, "S2": -0.62}, "mean_basin_volumes_Å3": {"Cu": 12.5, "Ni": 10.7, "As": 17.3, "S": 19.7}}, "ground_state": {"method": "r²SCAN", "program": "our DFT code", "energy_above_hull_meV_per_atom": 7, "magnetic_order": "none"}, "run_times": {"this_property": ["Our DFT code, r²SCAN single point with Bader charges (10 atoms, 756 k-points): 20 s on 16 vCPUs (AMD EPYC)."]}}